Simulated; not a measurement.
{"formula": "Mg3Ta2O8", "space_group": "Cmce", "property": "infrared spectrum", "method": {"name": "r²SCAN, from the harmonic vibrations at Γ and the Born charges", "program": "dft", "known_error": "In our tests of r²SCAN on 200 measured infrared and Raman lines of 41 crystals, half of the frequencies were within 1.6% and nine in ten within 7%, soft ones worst, but no intensity was compared with a measurement."}, "notes": ["By symmetry, the optical modes are 10Ag + 8B1g + 7B2g + 11B3g, seen in Raman spectra alone; 12B1u + 11B2u + 8B3u, seen in infrared spectra alone; and 8Au, seen in neither.", "Only a few kinds of bond are examined in naming a mode's motion, so it may also stretch others.", "The lines are at their harmonic, transverse frequencies. Stability away from Γ wasn't calculated. Intensities are areas, averaged over directions and for a mole of the formula as it's written. A relative one has the largest as 100, and is null where symmetry forbids the line. Brackets give the direction of the field that is absorbed. Only the main shares of the kinetic energy are given.", "The values leave out spin–orbit coupling.", "The remaining notes are on the crystal's structure and ground state.", "In a wide-gap oxide of Ti, V, Nb, Ta, Mo or W, the gap in r²SCAN is typically 0 to 15% below the measured edge of absorption, by our tests."], "caution": "Some of these results are doubtful; see the notes after them.", "structure": {"cell": {"a": 6.126, "b": 11.873, "c": 8.571}, "sites": [["Mg", "4a", 0, 0, 0], ["Mg", "8e", 0.25, 0.1309, 0.25], ["Ta", "8f", 0, 0.1246, 0.6175], ["O", "8f", 0, 0.0003, 0.2428], ["O", "8f", 0, 0.2431, 0.232], ["O", "16g", 0.2421, 0.116, 0.4913]], "relaxed_in": "r²SCAN", "starting_structure": "a guess, made by putting other elements into another crystal's structure, and relaxing or resizing it with learned potentials"}, "values": {"infrared_active_lines": 31, "strongest_line_cm-1": 752, "its_intensity_km_per_mol": 1421, "total_intensity_km_per_mol": 8712, "highest_polar_longitudinal_frequency_cm-1": 892, "lines": [{"frequency_cm-1": 84, "symmetry": "B1g", "relative_intensity": null, "raman_active": true, "kinetic_energy": "Ta 79%, O 20%"}, {"frequency_cm-1": 95, "symmetry": "Ag", "relative_intensity": null, "raman_active": true, "kinetic_energy": "Ta 79%"}, {"frequency_cm-1": 101, "symmetry": "B2g", "relative_intensity": null, "raman_active": true, "kinetic_energy": "Ta 81%, O 18%"}, {"frequency_cm-1": 108, "symmetry": "Au", "relative_intensity": null, "raman_active": false, "kinetic_energy": "Ta 82%"}, {"frequency_cm-1": 126, "symmetry": "B1u (∥ c)", "relative_intensity": 0, "raman_active": false, "kinetic_energy": "Ta 88%"}, {"frequency_cm-1": 127, "symmetry": "B2u (∥ b)", "relative_intensity": 0, "raman_active": false, "kinetic_energy": "Ta 84%, O 16%"}, {"frequency_cm-1": 130, "symmetry": "B3g", "relative_intensity": null, "raman_active": true, "kinetic_energy": "Ta 89%"}, {"frequency_cm-1": 136, "symmetry": "B3g", "relative_intensity": null, "raman_active": true, "kinetic_energy": "Ta 86%"}, {"frequency_cm-1": 137, "symmetry": "Ag", "relative_intensity": null, "raman_active": true, "kinetic_energy": "Ta 85%"}, {"frequency_cm-1": 166, "symmetry": "B1g", "relative_intensity": null, "raman_active": true, "kinetic_energy": "Mg 52%, O 44%"}, {"frequency_cm-1": 178, "symmetry": "B1u (∥ c)", "relative_intensity": 0, "raman_active": false, "kinetic_energy": "O 51%, Mg 47%"}, {"frequency_cm-1": 193, "symmetry": "B3u (∥ a)", "relative_intensity": 3, "raman_active": false, "kinetic_energy": "Mg 58%, O 38%"}, {"frequency_cm-1": 202, "symmetry": "B2u (∥ b)", "relative_intensity": 3, "raman_active": false, "kinetic_energy": "O 53%, Mg 32%, Ta 16%"}, {"frequency_cm-1": 204, "symmetry": "B3u (∥ a)", "relative_intensity": 0, "raman_active": false, "kinetic_energy": "Mg 48%, O 35%, Ta 18%"}, {"frequency_cm-1": 209, "symmetry": "B2g", "relative_intensity": null, "raman_active": true, "kinetic_energy": "O 70%, Mg 29%"}, {"frequency_cm-1": 222, "symmetry": "B1u (∥ c)", "relative_intensity": 0, "raman_active": false, "kinetic_energy": "O 56%, Mg 27%, Ta 18%"}, {"frequency_cm-1": 225, "symmetry": "Au", "relative_intensity": null, "raman_active": false, "kinetic_energy": "Mg 66%, O 34%"}, {"frequency_cm-1": 225, "symmetry": "B1g", "relative_intensity": null, "raman_active": true, "kinetic_energy": "O 56%, Mg 41%"}, {"frequency_cm-1": 241, "symmetry": "Ag", "relative_intensity": null, "raman_active": true, "kinetic_energy": "O 77%, Mg 17%"}, {"frequency_cm-1": 243, "symmetry": "B2u (∥ b)", "relative_intensity": 0, "raman_active": false, "kinetic_energy": "O 48%, Mg 43%"}, {"frequency_cm-1": 247, "symmetry": "B3g", "relative_intensity": null, "raman_active": true, "kinetic_energy": "O 92%"}, {"frequency_cm-1": 257, "symmetry": "B2g", "relative_intensity": null, "raman_active": true, "kinetic_energy": "O 72%, Mg 26%"}, {"frequency_cm-1": 257, "symmetry": "B1g", "relative_intensity": null, "raman_active": true, "kinetic_energy": "O 91%"}, {"frequency_cm-1": 275, "symmetry": "B3u (∥ a)", "relative_intensity": 11, "raman_active": false, "kinetic_energy": "O 88%"}, {"frequency_cm-1": 278, "symmetry": "B1u (∥ c)", "relative_intensity": 7, "raman_active": false, "kinetic_energy": "O 80%, Mg 17%"}, {"frequency_cm-1": 287, "symmetry": "Au", "relative_intensity": null, "raman_active": false, "kinetic_energy": "O 84%"}, {"frequency_cm-1": 292, "symmetry": "B3g", "relative_intensity": null, "raman_active": true, "kinetic_energy": "Mg 56%, O 43%"}, {"frequency_cm-1": 305, "symmetry": "Au", "relative_intensity": null, "raman_active": false, "kinetic_energy": "Mg 62%, O 34%"}, {"frequency_cm-1": 305, "symmetry": "B2u (∥ b)", "relative_intensity": 15, "raman_active": false, "kinetic_energy": "Mg 49%, O 49%"}, {"frequency_cm-1": 309, "symmetry": "B1u (∥ c)", "relative_intensity": 1, "raman_active": false, "kinetic_energy": "Mg 62%, O 35%"}, {"frequency_cm-1": 313, "symmetry": "B2g", "relative_intensity": null, "raman_active": true, "kinetic_energy": "O 60%, Mg 38%"}, {"frequency_cm-1": 318, "symmetry": "B1g", "relative_intensity": null, "raman_active": true, "kinetic_energy": "O 80%, Mg 19%"}, {"frequency_cm-1": 320, "symmetry": "B3u (∥ a)", "relative_intensity": 7, "raman_active": false, "kinetic_energy": "O 69%, Mg 31%"}, {"frequency_cm-1": 324, "symmetry": "Ag", "relative_intensity": null, "raman_active": true, "kinetic_energy": "O 90%"}, {"frequency_cm-1": 333, "symmetry": "B2u (∥ b)", "relative_intensity": 7, "raman_active": false, "kinetic_energy": "O 51%, Mg 49%"}, {"frequency_cm-1": 348, "symmetry": "Ag", "relative_intensity": null, "raman_active": true, "kinetic_energy": "Mg 53%, O 45%"}, {"frequency_cm-1": 351, "symmetry": "B3g", "relative_intensity": null, "raman_active": true, "kinetic_energy": "O 72%, Mg 28%"}, {"frequency_cm-1": 363, "symmetry": "B3u (∥ a)", "relative_intensity": 32, "raman_active": false, "kinetic_energy": "Mg 84%"}, {"frequency_cm-1": 365, "symmetry": "B2u (∥ b)", "relative_intensity": 70, "raman_active": false, "kinetic_energy": "Mg 70%, O 29%"}, {"frequency_cm-1": 371, "symmetry": "B1u (∥ c)", "relative_intensity": 1, "raman_active": false, "kinetic_energy": "Mg 65%, O 34%"}, {"frequency_cm-1": 372, "symmetry": "B1g", "relative_intensity": null, "raman_active": true, "kinetic_energy": "O 55%, Mg 43%"}, {"frequency_cm-1": 376, "symmetry": "Au", "relative_intensity": null, "raman_active": false, "kinetic_energy": "O 54%, Mg 45%"}, {"frequency_cm-1": 379, "symmetry": "B1u (∥ c)", "relative_intensity": 72, "raman_active": false, "kinetic_energy": "Mg 70%, O 29%"}, {"frequency_cm-1": 401, "symmetry": "B3u (∥ a)", "relative_intensity": 14, "raman_active": false, "kinetic_energy": "O 74%, Mg 26%"}, {"frequency_cm-1": 410, "symmetry": "B3g", "relative_intensity": null, "raman_active": true, "kinetic_energy": "Mg 65%, O 34%"}, {"frequency_cm-1": 412, "symmetry": "B1g", "relative_intensity": null, "raman_active": true, "kinetic_energy": "O 64%, Mg 36%"}, {"frequency_cm-1": 413, "symmetry": "B3g", "relative_intensity": null, "raman_active": true, "kinetic_energy": "O 70%, Mg 30%"}, {"frequency_cm-1": 414, "symmetry": "B3u (∥ a)", "relative_intensity": 24, "raman_active": false, "kinetic_energy": "O 70%, Mg 30%"}, {"frequency_cm-1": 414, "symmetry": "Ag", "relative_intensity": null, "raman_active": true, "kinetic_energy": "O 89%"}, {"frequency_cm-1": 414, "symmetry": "B2u (∥ b)", "relative_intensity": 2, "raman_active": false, "kinetic_energy": "O 92%"}, {"frequency_cm-1": 419, "symmetry": "B1u (∥ c)", "relative_intensity": 0, "raman_active": false, "kinetic_energy": "Mg 76%, O 24%"}, {"frequency_cm-1": 424, "symmetry": "Au", "relative_intensity": null, "raman_active": false, "kinetic_energy": "O 99%"}, {"frequency_cm-1": 433, "symmetry": "B2g", "relative_intensity": null, "raman_active": true, "kinetic_energy": "O 97%"}, {"frequency_cm-1": 444, "symmetry": "B2u (∥ b)", "relative_intensity": 2, "raman_active": false, "kinetic_energy": "O 63%, Mg 36%"}, {"frequency_cm-1": 447, "symmetry": "Ag", "relative_intensity": null, "raman_active": true, "kinetic_energy": "O 97%"}, {"frequency_cm-1": 457, "symmetry": "B3g", "relative_intensity": null, "raman_active": true, "kinetic_energy": "O 89%"}, {"frequency_cm-1": 460, "symmetry": "B2g", "relative_intensity": null, "raman_active": true, "kinetic_energy": "O 94%"}, {"frequency_cm-1": 463, "symmetry": "B1u (∥ c)", "relative_intensity": 1, "raman_active": false, "kinetic_energy": "O 80%, Mg 20%"}, {"frequency_cm-1": 469, "symmetry": "Au", "relative_intensity": null, "raman_active": false, "kinetic_energy": "O 92%"}, {"frequency_cm-1": 658, "symmetry": "Ag", "relative_intensity": null, "raman_active": true, "kinetic_energy": "O 87%", "motion": "stretches Ta–O"}, {"frequency_cm-1": 661, "symmetry": "B1u (∥ c)", "relative_intensity": 94, "raman_active": false, "kinetic_energy": "O 88%", "motion": "stretches Ta–O"}, {"frequency_cm-1": 674, "symmetry": "B2u (∥ b)", "relative_intensity": 94, "raman_active": false, "kinetic_energy": "O 89%", "motion": "stretches Ta–O"}, {"frequency_cm-1": 721, "symmetry": "B3g", "relative_intensity": null, "raman_active": true, "kinetic_energy": "O 90%", "motion": "stretches Ta–O"}, {"frequency_cm-1": 740, "symmetry": "B1g", "relative_intensity": null, "raman_active": true, "kinetic_energy": "O 89%", "motion": "stretches Ta–O"}, {"frequency_cm-1": 749, "symmetry": "Ag", "relative_intensity": null, "raman_active": true, "kinetic_energy": "O 89%", "motion": "stretches Ta–O"}, {"frequency_cm-1": 749, "symmetry": "B2g", "relative_intensity": null, "raman_active": true, "kinetic_energy": "O 89%", "motion": "stretches Ta–O"}, {"frequency_cm-1": 752, "symmetry": "B3u (∥ a)", "relative_intensity": 100, "raman_active": false, "kinetic_energy": "O 89%", "motion": "stretches Ta–O"}, {"frequency_cm-1": 762, "symmetry": "Au", "relative_intensity": null, "raman_active": false, "kinetic_energy": "O 89%", "motion": "stretches Ta–O"}, {"frequency_cm-1": 771, "symmetry": "B1u (∥ c)", "relative_intensity": 27, "raman_active": false, "kinetic_energy": "O 91%", "motion": "stretches Ta–O"}, {"frequency_cm-1": 792, "symmetry": "B3g", "relative_intensity": null, "raman_active": true, "kinetic_energy": "O 88%", "motion": "stretches Ta–O"}, {"frequency_cm-1": 830, "symmetry": "B2u (∥ b)", "relative_intensity": 16, "raman_active": false, "kinetic_energy": "O 93%", "motion": "stretches Ta–O"}, {"frequency_cm-1": 872, "symmetry": "B1u (∥ c)", "relative_intensity": 7, "raman_active": false, "kinetic_energy": "O 99%", "motion": "stretches Ta–O"}, {"frequency_cm-1": 873, "symmetry": "B3g", "relative_intensity": null, "raman_active": true, "kinetic_energy": "O 99%", "motion": "stretches Ta–O"}, {"frequency_cm-1": 883, "symmetry": "B2u (∥ b)", "relative_intensity": 0, "raman_active": false, "kinetic_energy": "O 97%", "motion": "stretches Ta–O"}, {"frequency_cm-1": 885, "symmetry": "Ag", "relative_intensity": null, "raman_active": true, "kinetic_energy": "O 100%", "motion": "stretches Ta–O"}]}, "ground_state": {"method": "r²SCAN", "program": "dft", "energy_above_hull_meV_per_atom": 77, "magnetic_order": "none"}, "notes_on_the_results": {"notes": ["The second strongest line, at 674 cm⁻¹, is 94% as strong as the strongest, so a small error could make them change places.", "The Born charges, as means over directions and each element's atoms, are 2.37 for Mg, 3.92 for Ta and −1.87 for O. A line's dipole needn't follow from the mean Born charges, since their principal values run from 1.65 to 2.89 for Mg and from −3.17 to −1.12 for O.", "The remaining notes are on the crystal's structure and ground state.", "Another structure of this formula, one built by analogy with a form of Zn₃Ta₂O₈, in space group C2/c, lies 20 meV per atom below the crystal."]}, "run_times": {"this_property": ["r²SCAN DFPT Γ-point phonons, permittivity and Born charges with their ground state (26 atoms, 45 k-points, further k-points of its own for the field's response): 60 s on 16 vCPUs (AMD EPYC)."]}}